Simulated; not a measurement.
{"series": "Thermal ALD from Mo(CH2CHCH2)Cp(CO)2 and NH3", "what_changes": "the film or its face", "about": "These values are gathered from the members' own records, and the series may have further members that aren't given here. A pair of members is compared in the methods that have both. The methods disagree on it if two put it in opposite orders, each by more than any stated margin, and it's otherwise too close to tell if one is within that margin. Signs are counted likewise. A percentage is null where the mean size is within the margin. Agreement between methods doesn't show that they're right.", "quantities": [{"quantity": "the lowest temperature at which one dose of the precursor by itself leaves a C atom a nm² in broken ligands, in K", "methods_and_checks": ["Our own mean-field simulations of thermal ALD on one face of the film, every 25 °C from 50 to 650 °C, with rate constants from plane-wave DFT: rev-vdW-DF2's structures and vibrations, and each functional's single points. Doses are 10 Pa of the precursor for 2 s and 100 Pa of each co-reactant for 10 s. optB88-vdW is close kin to rev-vdW-DF2, and RPBE has no dispersion, which can give a molecule a false barrier to landing. The model has only the film's own surface and buries free carbon only where a quantity says so, so it can miss the decomposition that ends a real window. It assumes that by-products never return, so that an uphill cycle can run, that a dose of Si or B limits itself, and that just one layer of a compound film can react in a cycle, and mixes freely. It also assumes that H and a co-reactant's own species don't crowd the precursor's, though in DFT's layers they do. Many windows rest on that, so a note gives rev-vdW-DF2's value with shared crowding where it differs. Each cycle has its own list of steps, whose choice can change a carbon-bearing precursor's growth hundreds of times, and decide whether there is any. A full layer can jam, since a step's products need their whole size in it, which can give a false lack of growth. Growth can be very sensitive to those sizes: making one residue 7% smaller cut one cycle's a hundredfold, and giving fragments that differ only in H their own sizes, in place of one, moved some onsets by over 200 K, in several functionals alike. Growth counts as the film's where it's near its composition, the precursor doesn't go on depositing with its residues, and no one foreign solid stays favoured, with over one atom a nm² of its foreign elements on the face, through all the doses (in unlimited growth, the precursor's) of the last cycle, or of most of the last ones where they swing. One usually is after some dose, so a real film may be impure. Growth doesn't count as self-limited where a longer dose of the precursor, or of a co-reactant with Al or Zn, was found to raise the deposit steeply, to several layers. All four functionals put every checked deposition from a halide, a carbonyl or RuO4 too far uphill, by about half of its enthalpy's mean size, so a lack of growth, or etching, may be false even where they agree. This model missed our pass mark against published processes (70% of each outcome right, and temperatures within 50 K, better than guessing their median and 75% in order). So did an earlier version, whose cases guided its changes. It ran at its own doses, on flat faces, and is fitted to no case, but wasn't built blind to any. Growth counted, self-limited or not, at any temperature that the paper tried, unless one foreign solid stayed favoured. The figures are rev-vdW-DF2's. Its new cases are too few for a pass. Of 6 processes that grew the metal, it grew it in 3, but all of those are just old cases with one more dose. In 6 that grew an oxide or a nitride, it grew no metal, but nothing else either. For 7 precursors, its temperatures of decomposition were a mean 219 K from the published ones (42% of the absolute temperature; +162 K with its sign), or 120 K (23%; +40 K) if their carbon can become graphite, against 85 K for guessing their median. Many of the published ones are only upper bounds, and one is disputed. On the old cases, which are no test of the changes, it grew the metal in 19 of the 24 that did (RPBE in 4, and rev-vdW-DF2 in 2 if every adsorbate crowds every other), and wrongly in 3 of the 11 that didn't. It was off by 78 K (16%; +58 K) in 18 lowest reported temperatures of growth, against 47 K for guessing, and by 267 K (50%; +255 K) in 8 of decomposition, or 126 K (24%; +37 K) with graphite, against 86 K. Temperatures outside 50 to 650 °C count as those ends, and without graphite 9 of the 15 precursors didn't decompose below 650 °C. Most of the processes that grew the metal burn the ligands of Ru, Rh or Ir, and none confirms the model's growth from a chloride, or of a silicide or an aluminide. The model also missed our pass mark on published processes for Co, Cu, Ni, Pt, W and four nitrides, with no silicide or aluminide among them. They were listed beforehand, but the model was then changed after runs on closely related cycles, and a few weren't calculated. In rev-vdW-DF2 it grew the metal in 13 of 15 that did (7 if every adsorbate crowds every other, and 4 in RPBE), though two of those were only a Cu precursor's own decomposition. The count stayed at 13 until more of nitrogen's steps were added, which made it 14, but that came after these results had been seen, so the gain is no test. It grew the metal in just 2 of 12 more that had been set aside as poorer tests. It grew a conducting nitride in 2 of 10 that did, and only from 450 °C. Of 28 that gave an oxide, another nitride or nothing, it wrongly grew the conductor in 11 (4 with that crowding), and nothing in 14. With O₂ or O₃ as the only co-reactant, all 12 processes of Co, Cu, Ni and W really gave oxides, but it gave the metal in 7. It was off by a mean 122 K (23% of the absolute temperature; +89 K with its sign) in 11 lowest reported temperatures of growth, most of all on the nitrides, against 79 K for guessing their median. In 11 temperatures of decomposition, many only bounds and none on Cu or Ni, it was off by 264 K (51%; +264 K), or 135 K (26%; +84 K) with graphite, against 66 K. Those figures count as 650 °C the 2 that didn't grow below that, and the 7 that didn't decompose (1 with graphite)."], "members": [{"member": "Mo(110)", "note": "Perhaps lower in rev-vdW-DF2, r²SCAN+rVV10, optB88-vdW and RPBE. As the precursor lands, a ligand already lets go of much of its hold on the metal, so its binding includes that, and its first barriers aren't those of the whole molecule. Whether a search finds such a form is partly chance, and can make similar precursors' binding differ by over 2 eV. The precursor's carbon has no sink in the model's main runs, so any that stays shuts the face, and limits the growth by assumption. A lack of deposition by the precursor alone, or a window's upper end, is therefore no sign that it's stable. In the other limit, if its carbon can also become graphite with no barrier, which may be too easy, the precursor alone first goes on depositing at 525 °C in rev-vdW-DF2. Only bare C atoms and chains become graphite, so any other fragments can jam the face, and delay that by over 100 K."}, {"member": "Mo(111)", "note": "Perhaps lower in rev-vdW-DF2, r²SCAN+rVV10, optB88-vdW and RPBE. As the precursor lands, a ligand already lets go of much of its hold on the metal, so its binding includes that, and its first barriers aren't those of the whole molecule. Whether a search finds such a form is partly chance, and can make similar precursors' binding differ by over 2 eV. The precursor's carbon has no sink in the model's main runs, so any that stays shuts the face, and limits the growth by assumption. A lack of deposition by the precursor alone, or a window's upper end, is therefore no sign that it's stable. In the other limit, if its carbon can also become graphite with no barrier, which may be too easy, the precursor alone first goes on depositing at 150 °C in rev-vdW-DF2. Only bare C atoms and chains become graphite, so any other fragments can jam the face, and delay that by over 100 K."}, {"member": "Mo(321)", "note": "Perhaps lower in rev-vdW-DF2, r²SCAN+rVV10, optB88-vdW and RPBE. In the model all sites are alike, and each fragment and top has the best place that was found, so on this face every site can act as the step's edge, and the terraces have no paths of their own. As the precursor lands, a ligand already lets go of much of its hold on the metal, so its binding includes that, and its first barriers aren't those of the whole molecule. Whether a search finds such a form is partly chance, and can make similar precursors' binding differ by over 2 eV. The precursor's carbon has no sink in the model's main runs, so any that stays shuts the face, and limits the growth by assumption. A lack of deposition by the precursor alone, or a window's upper end, is therefore no sign that it's stable. In the other limit, if its carbon can also become graphite with no barrier, which may be too easy, the precursor alone first goes on depositing at 150 °C in rev-vdW-DF2. Only bare C atoms and chains become graphite, so any other fragments can jam the face, and delay that by over 100 K. Near or below the simulated amounts of C*, DFT's layers rebuild the face or react, so their saturation is unsure, and a real face may go on reacting."}]}, {"quantity": "the lowest temperature at which the precursor by itself goes on depositing if its carbon can also become graphite with no barrier, in K", "methods_and_checks": ["Our own mean-field simulations of thermal ALD on one face of the film, every 25 °C from 50 to 650 °C, with rate constants from plane-wave DFT: rev-vdW-DF2's structures and vibrations, and each functional's single points. Doses are 10 Pa of the precursor for 2 s and 100 Pa of each co-reactant for 10 s. optB88-vdW is close kin to rev-vdW-DF2, and RPBE has no dispersion, which can give a molecule a false barrier to landing. The model has only the film's own surface and buries free carbon only where a quantity says so, so it can miss the decomposition that ends a real window. It assumes that by-products never return, so that an uphill cycle can run, that a dose of Si or B limits itself, and that just one layer of a compound film can react in a cycle, and mixes freely. It also assumes that H and a co-reactant's own species don't crowd the precursor's, though in DFT's layers they do. Many windows rest on that, so a note gives rev-vdW-DF2's value with shared crowding where it differs. Each cycle has its own list of steps, whose choice can change a carbon-bearing precursor's growth hundreds of times, and decide whether there is any. A full layer can jam, since a step's products need their whole size in it, which can give a false lack of growth. Growth can be very sensitive to those sizes: making one residue 7% smaller cut one cycle's a hundredfold, and giving fragments that differ only in H their own sizes, in place of one, moved some onsets by over 200 K, in several functionals alike. Growth counts as the film's where it's near its composition, the precursor doesn't go on depositing with its residues, and no one foreign solid stays favoured, with over one atom a nm² of its foreign elements on the face, through all the doses (in unlimited growth, the precursor's) of the last cycle, or of most of the last ones where they swing. One usually is after some dose, so a real film may be impure. Growth doesn't count as self-limited where a longer dose of the precursor, or of a co-reactant with Al or Zn, was found to raise the deposit steeply, to several layers. All four functionals put every checked deposition from a halide, a carbonyl or RuO4 too far uphill, by about half of its enthalpy's mean size, so a lack of growth, or etching, may be false even where they agree. This model missed our pass mark against published processes (70% of each outcome right, and temperatures within 50 K, better than guessing their median and 75% in order). So did an earlier version, whose cases guided its changes. It ran at its own doses, on flat faces, and is fitted to no case, but wasn't built blind to any. Growth counted, self-limited or not, at any temperature that the paper tried, unless one foreign solid stayed favoured. The figures are rev-vdW-DF2's. Its new cases are too few for a pass. Of 6 processes that grew the metal, it grew it in 3, but all of those are just old cases with one more dose. In 6 that grew an oxide or a nitride, it grew no metal, but nothing else either. For 7 precursors, its temperatures of decomposition were a mean 219 K from the published ones (42% of the absolute temperature; +162 K with its sign), or 120 K (23%; +40 K) if their carbon can become graphite, against 85 K for guessing their median. Many of the published ones are only upper bounds, and one is disputed. On the old cases, which are no test of the changes, it grew the metal in 19 of the 24 that did (RPBE in 4, and rev-vdW-DF2 in 2 if every adsorbate crowds every other), and wrongly in 3 of the 11 that didn't. It was off by 78 K (16%; +58 K) in 18 lowest reported temperatures of growth, against 47 K for guessing, and by 267 K (50%; +255 K) in 8 of decomposition, or 126 K (24%; +37 K) with graphite, against 86 K. Temperatures outside 50 to 650 °C count as those ends, and without graphite 9 of the 15 precursors didn't decompose below 650 °C. Most of the processes that grew the metal burn the ligands of Ru, Rh or Ir, and none confirms the model's growth from a chloride, or of a silicide or an aluminide. The model also missed our pass mark on published processes for Co, Cu, Ni, Pt, W and four nitrides, with no silicide or aluminide among them. They were listed beforehand, but the model was then changed after runs on closely related cycles, and a few weren't calculated. In rev-vdW-DF2 it grew the metal in 13 of 15 that did (7 if every adsorbate crowds every other, and 4 in RPBE), though two of those were only a Cu precursor's own decomposition. The count stayed at 13 until more of nitrogen's steps were added, which made it 14, but that came after these results had been seen, so the gain is no test. It grew the metal in just 2 of 12 more that had been set aside as poorer tests. It grew a conducting nitride in 2 of 10 that did, and only from 450 °C. Of 28 that gave an oxide, another nitride or nothing, it wrongly grew the conductor in 11 (4 with that crowding), and nothing in 14. With O₂ or O₃ as the only co-reactant, all 12 processes of Co, Cu, Ni and W really gave oxides, but it gave the metal in 7. It was off by a mean 122 K (23% of the absolute temperature; +89 K with its sign) in 11 lowest reported temperatures of growth, most of all on the nitrides, against 79 K for guessing their median. In 11 temperatures of decomposition, many only bounds and none on Cu or Ni, it was off by 264 K (51%; +264 K), or 135 K (26%; +84 K) with graphite, against 66 K. Those figures count as 650 °C the 2 that didn't grow below that, and the 7 that didn't decompose (1 with graphite)."], "members": [{"member": "Mo(110)", "note": "With shared crowding, 748 K. As the precursor lands, a ligand already lets go of much of its hold on the metal, so its binding includes that, and its first barriers aren't those of the whole molecule. Whether a search finds such a form is partly chance, and can make similar precursors' binding differ by over 2 eV. The precursor's carbon has no sink in the model's main runs, so any that stays shuts the face, and limits the growth by assumption. A lack of deposition by the precursor alone, or a window's upper end, is therefore no sign that it's stable. In the other limit, if its carbon can also become graphite with no barrier, which may be too easy, the precursor alone first goes on depositing at 525 °C in rev-vdW-DF2. Only bare C atoms and chains become graphite, so any other fragments can jam the face, and delay that by over 100 K.", "rev-vdW-DF2": 798.0, "r²SCAN+rVV10": 873.0, "optB88-vdW": 823.0, "RPBE": 598.0}, {"member": "Mo(111)", "note": "No temperature can be given in RPBE. With shared crowding, 448 K. As the precursor lands, a ligand already lets go of much of its hold on the metal, so its binding includes that, and its first barriers aren't those of the whole molecule. Whether a search finds such a form is partly chance, and can make similar precursors' binding differ by over 2 eV. The precursor's carbon has no sink in the model's main runs, so any that stays shuts the face, and limits the growth by assumption. A lack of deposition by the precursor alone, or a window's upper end, is therefore no sign that it's stable. In the other limit, if its carbon can also become graphite with no barrier, which may be too easy, the precursor alone first goes on depositing at 150 °C in rev-vdW-DF2. Only bare C atoms and chains become graphite, so any other fragments can jam the face, and delay that by over 100 K.", "rev-vdW-DF2": 423.0, "r²SCAN+rVV10": 423.0, "optB88-vdW": 423.0}, {"member": "Mo(321)", "note": "In the model all sites are alike, and each fragment and top has the best place that was found, so on this face every site can act as the step's edge, and the terraces have no paths of their own. As the precursor lands, a ligand already lets go of much of its hold on the metal, so its binding includes that, and its first barriers aren't those of the whole molecule. Whether a search finds such a form is partly chance, and can make similar precursors' binding differ by over 2 eV. The precursor's carbon has no sink in the model's main runs, so any that stays shuts the face, and limits the growth by assumption. A lack of deposition by the precursor alone, or a window's upper end, is therefore no sign that it's stable. In the other limit, if its carbon can also become graphite with no barrier, which may be too easy, the precursor alone first goes on depositing at 150 °C in rev-vdW-DF2. Only bare C atoms and chains become graphite, so any other fragments can jam the face, and delay that by over 100 K. Near or below the simulated amounts of C*, DFT's layers rebuild the face or react, so their saturation is unsure, and a real face may go on reacting.", "rev-vdW-DF2": 423.0, "r²SCAN+rVV10": 448.0, "optB88-vdW": 423.0, "RPBE": 523.0}], "agreement": {"margin": 25.0, "all methods but RPBE": {"on_each_member's_sign": {"agree": 3, "disagree": 0}, "on_each_pair's_order": {"agree": 2, "disagree": 0, "too_close_to_tell": 1}}, "all methods": {"on_each_member's_sign": {"agree": 3, "disagree": 0}, "on_each_pair's_order": {"agree": 2, "disagree": 0, "too_close_to_tell": 1}}, "r²SCAN+rVV10 against rev-vdW-DF2": {"on_each_member's_sign": {"agree": 3, "disagree": 0}, "on_each_pair's_order": {"agree": 2, "disagree": 0, "too_close_to_tell": 1}, "mean_difference": 33.3, "mean_absolute_difference_as_percent_of_the_mean_size": 6.1, "mean_absolute_difference_in_changes_between_members_as_percent_of_their_mean_size": 20.0}, "optB88-vdW against rev-vdW-DF2": {"on_each_member's_sign": {"agree": 3, "disagree": 0}, "on_each_pair's_order": {"agree": 2, "disagree": 0, "too_close_to_tell": 1}, "mean_difference": 8.33, "mean_absolute_difference_as_percent_of_the_mean_size": 1.5, "mean_absolute_difference_in_changes_between_members_as_percent_of_their_mean_size": 6.7}, "RPBE against rev-vdW-DF2": {"on_each_member's_sign": {"agree": 2, "disagree": 0}, "on_each_pair's_order": {"agree": 1, "disagree": 0}, "mean_difference": -50.0, "mean_absolute_difference_as_percent_of_the_mean_size": 24.6, "mean_absolute_difference_in_changes_between_members_as_percent_of_their_mean_size": 80.0}}}, {"quantity": "the width of the film's window of self-limited growth up to 400 °C, in K (25 for each temperature in it)", "methods_and_checks": ["Our own mean-field simulations of thermal ALD on one face of the film, every 25 °C from 50 to 650 °C, with rate constants from plane-wave DFT: rev-vdW-DF2's structures and vibrations, and each functional's single points. Doses are 10 Pa of the precursor for 2 s and 100 Pa of each co-reactant for 10 s. optB88-vdW is close kin to rev-vdW-DF2, and RPBE has no dispersion, which can give a molecule a false barrier to landing. The model has only the film's own surface and buries free carbon only where a quantity says so, so it can miss the decomposition that ends a real window. It assumes that by-products never return, so that an uphill cycle can run, that a dose of Si or B limits itself, and that just one layer of a compound film can react in a cycle, and mixes freely. It also assumes that H and a co-reactant's own species don't crowd the precursor's, though in DFT's layers they do. Many windows rest on that, so a note gives rev-vdW-DF2's value with shared crowding where it differs. Each cycle has its own list of steps, whose choice can change a carbon-bearing precursor's growth hundreds of times, and decide whether there is any. A full layer can jam, since a step's products need their whole size in it, which can give a false lack of growth. Growth can be very sensitive to those sizes: making one residue 7% smaller cut one cycle's a hundredfold, and giving fragments that differ only in H their own sizes, in place of one, moved some onsets by over 200 K, in several functionals alike. Growth counts as the film's where it's near its composition, the precursor doesn't go on depositing with its residues, and no one foreign solid stays favoured, with over one atom a nm² of its foreign elements on the face, through all the doses (in unlimited growth, the precursor's) of the last cycle, or of most of the last ones where they swing. One usually is after some dose, so a real film may be impure. Growth doesn't count as self-limited where a longer dose of the precursor, or of a co-reactant with Al or Zn, was found to raise the deposit steeply, to several layers. All four functionals put every checked deposition from a halide, a carbonyl or RuO4 too far uphill, by about half of its enthalpy's mean size, so a lack of growth, or etching, may be false even where they agree. This model missed our pass mark against published processes (70% of each outcome right, and temperatures within 50 K, better than guessing their median and 75% in order). So did an earlier version, whose cases guided its changes. It ran at its own doses, on flat faces, and is fitted to no case, but wasn't built blind to any. Growth counted, self-limited or not, at any temperature that the paper tried, unless one foreign solid stayed favoured. The figures are rev-vdW-DF2's. Its new cases are too few for a pass. Of 6 processes that grew the metal, it grew it in 3, but all of those are just old cases with one more dose. In 6 that grew an oxide or a nitride, it grew no metal, but nothing else either. For 7 precursors, its temperatures of decomposition were a mean 219 K from the published ones (42% of the absolute temperature; +162 K with its sign), or 120 K (23%; +40 K) if their carbon can become graphite, against 85 K for guessing their median. Many of the published ones are only upper bounds, and one is disputed. On the old cases, which are no test of the changes, it grew the metal in 19 of the 24 that did (RPBE in 4, and rev-vdW-DF2 in 2 if every adsorbate crowds every other), and wrongly in 3 of the 11 that didn't. It was off by 78 K (16%; +58 K) in 18 lowest reported temperatures of growth, against 47 K for guessing, and by 267 K (50%; +255 K) in 8 of decomposition, or 126 K (24%; +37 K) with graphite, against 86 K. Temperatures outside 50 to 650 °C count as those ends, and without graphite 9 of the 15 precursors didn't decompose below 650 °C. Most of the processes that grew the metal burn the ligands of Ru, Rh or Ir, and none confirms the model's growth from a chloride, or of a silicide or an aluminide. The model also missed our pass mark on published processes for Co, Cu, Ni, Pt, W and four nitrides, with no silicide or aluminide among them. They were listed beforehand, but the model was then changed after runs on closely related cycles, and a few weren't calculated. In rev-vdW-DF2 it grew the metal in 13 of 15 that did (7 if every adsorbate crowds every other, and 4 in RPBE), though two of those were only a Cu precursor's own decomposition. The count stayed at 13 until more of nitrogen's steps were added, which made it 14, but that came after these results had been seen, so the gain is no test. It grew the metal in just 2 of 12 more that had been set aside as poorer tests. It grew a conducting nitride in 2 of 10 that did, and only from 450 °C. Of 28 that gave an oxide, another nitride or nothing, it wrongly grew the conductor in 11 (4 with that crowding), and nothing in 14. With O₂ or O₃ as the only co-reactant, all 12 processes of Co, Cu, Ni and W really gave oxides, but it gave the metal in 7. It was off by a mean 122 K (23% of the absolute temperature; +89 K with its sign) in 11 lowest reported temperatures of growth, most of all on the nitrides, against 79 K for guessing their median. In 11 temperatures of decomposition, many only bounds and none on Cu or Ni, it was off by 264 K (51%; +264 K), or 135 K (26%; +84 K) with graphite, against 66 K. Those figures count as 650 °C the 2 that didn't grow below that, and the 7 that didn't decompose (1 with graphite)."], "members": [{"member": "Mo(110)", "note": "As the precursor lands, a ligand already lets go of much of its hold on the metal, so its binding includes that, and its first barriers aren't those of the whole molecule. Whether a search finds such a form is partly chance, and can make similar precursors' binding differ by over 2 eV. The precursor's carbon has no sink in the model's main runs, so any that stays shuts the face, and limits the growth by assumption. A lack of deposition by the precursor alone, or a window's upper end, is therefore no sign that it's stable. In the other limit, if its carbon can also become graphite with no barrier, which may be too easy, the precursor alone first goes on depositing at 525 °C in rev-vdW-DF2. Only bare C atoms and chains become graphite, so any other fragments can jam the face, and delay that by over 100 K.", "rev-vdW-DF2": 0.0, "r²SCAN+rVV10": 0.0, "optB88-vdW": 0.0, "RPBE": 0.0}, {"member": "Mo(111)", "note": "As the precursor lands, a ligand already lets go of much of its hold on the metal, so its binding includes that, and its first barriers aren't those of the whole molecule. Whether a search finds such a form is partly chance, and can make similar precursors' binding differ by over 2 eV. The precursor's carbon has no sink in the model's main runs, so any that stays shuts the face, and limits the growth by assumption. A lack of deposition by the precursor alone, or a window's upper end, is therefore no sign that it's stable. In the other limit, if its carbon can also become graphite with no barrier, which may be too easy, the precursor alone first goes on depositing at 150 °C in rev-vdW-DF2. Only bare C atoms and chains become graphite, so any other fragments can jam the face, and delay that by over 100 K. Near or below the simulated amounts of N*, DFT's layers rebuild the face or react, so their saturation is unsure, and a real face may go on reacting.", "rev-vdW-DF2": 0.0, "r²SCAN+rVV10": 0.0, "optB88-vdW": 0.0, "RPBE": 0.0}, {"member": "Mo(321)", "note": "In the model all sites are alike, and each fragment and top has the best place that was found, so on this face every site can act as the step's edge, and the terraces have no paths of their own. As the precursor lands, a ligand already lets go of much of its hold on the metal, so its binding includes that, and its first barriers aren't those of the whole molecule. Whether a search finds such a form is partly chance, and can make similar precursors' binding differ by over 2 eV. The precursor's carbon has no sink in the model's main runs, so any that stays shuts the face, and limits the growth by assumption. A lack of deposition by the precursor alone, or a window's upper end, is therefore no sign that it's stable. In the other limit, if its carbon can also become graphite with no barrier, which may be too easy, the precursor alone first goes on depositing at 150 °C in rev-vdW-DF2. Only bare C atoms and chains become graphite, so any other fragments can jam the face, and delay that by over 100 K. Near or below the simulated amounts of C* and N*, DFT's layers rebuild the face or react, so their saturation is unsure, and a real face may go on reacting.", "rev-vdW-DF2": 0.0, "r²SCAN+rVV10": 0.0, "optB88-vdW": 0.0, "RPBE": 0.0}], "agreement": {"margin": 25.0, "all methods but RPBE": {"on_each_member's_sign": {"agree": 0, "disagree": 0, "too_close_to_tell": 3}, "on_each_pair's_order": {"agree": 0, "disagree": 0, "too_close_to_tell": 3}}, "all methods": {"on_each_member's_sign": {"agree": 0, "disagree": 0, "too_close_to_tell": 3}, "on_each_pair's_order": {"agree": 0, "disagree": 0, "too_close_to_tell": 3}}, "r²SCAN+rVV10 against rev-vdW-DF2": {"on_each_member's_sign": {"agree": 0, "disagree": 0, "too_close_to_tell": 3}, "on_each_pair's_order": {"agree": 0, "disagree": 0, "too_close_to_tell": 3}, "mean_difference": 0.0, "mean_absolute_difference_as_percent_of_the_mean_size": null, "mean_absolute_difference_in_changes_between_members_as_percent_of_their_mean_size": null}, "optB88-vdW against rev-vdW-DF2": {"on_each_member's_sign": {"agree": 0, "disagree": 0, "too_close_to_tell": 3}, "on_each_pair's_order": {"agree": 0, "disagree": 0, "too_close_to_tell": 3}, "mean_difference": 0.0, "mean_absolute_difference_as_percent_of_the_mean_size": null, "mean_absolute_difference_in_changes_between_members_as_percent_of_their_mean_size": null}, "RPBE against rev-vdW-DF2": {"on_each_member's_sign": {"agree": 0, "disagree": 0, "too_close_to_tell": 3}, "on_each_pair's_order": {"agree": 0, "disagree": 0, "too_close_to_tell": 3}, "mean_difference": 0.0, "mean_absolute_difference_as_percent_of_the_mean_size": null, "mean_absolute_difference_in_changes_between_members_as_percent_of_their_mean_size": null}}}]}